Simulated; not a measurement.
{"material": "Ag", "structure_type": "space group P6_3/mmc", "space_group": "P6_3/mmc (194)", "method": "Plane-wave PAW DFT, on a perfect, fully ordered crystal. r²SCAN, PBEsol and RPBE each relaxed it at 0 K within its space group, and searched its primitive cell for a lower electronic or magnetic state. Each keeps its own lattice. The main method is r²SCAN, whose lattice and moments any further method takes, with no such search. Spin–orbit coupling is left out unless it's named. The values are thermal means at 295 K over the interpolated bands' Fermi surface, of both spins. ρλ is the resistivity times the mean free path if every state has the same path, and at equal specularity and reflection a lower one usually means that walls and grain boundaries cost less. Its mean is that of the mean conductivity. The ballistic conductance is per area of the named plane. Sheets are counted in the double-zone scheme where the space group sticks bands together. These values have no lab check of their own.", "conventional_cell_by_method": {"r²SCAN": {"a_A": 2.9008, "c_A": 9.5038}, "PBEsol": {"a_A": 2.8636, "c_A": 9.3875}, "RPBE": {"a_A": 2.9763, "c_A": 9.7494}}, "primitive_cell_in_r²SCAN": {"vectors_A": [[2.9008, 0.0, 0.0], [-1.4504, 2.5122, 0.0], [0.0, 0.0, 9.5038]], "fractional_sites": [["Ag", 0.0, 0.0, 0.0], ["Ag", 0.0, 0.0, 0.5], ["Ag", 0.3333, 0.6667, 0.25], ["Ag", 0.6667, 0.3333, 0.75]]}, "by_method": {"r²SCAN": {"rho_lambda_1e-16_ohm_m2": {"along a": 8.49, "along c": 8.82, "mean": 8.6}, "ballistic_conductance_1e15_S_m2": {"(0001)": 0.851, "(10-10)": 0.856, "(11-20)": 0.911, "(10-11)": 0.859, "mean over all planes": 0.872}, "area_of_both_spins_per_A2": 35.6, "mean_speed_1e5_m_s": 14.8, "states_per_eV_and_atom": 0.266}, "PBEsol": {"rho_lambda_1e-16_ohm_m2": {"along a": 8.4, "along c": 8.72, "mean": 8.5}, "ballistic_conductance_1e15_S_m2": {"(0001)": 0.861, "(10-10)": 0.858, "(11-20)": 0.924, "(10-11)": 0.865, "mean over all planes": 0.882}, "area_of_both_spins_per_A2": 36.0, "mean_speed_1e5_m_s": 14.0, "states_per_eV_and_atom": 0.271}, "RPBE": {"rho_lambda_1e-16_ohm_m2": {"along a": 8.86, "along c": 9.26, "mean": 8.99}, "ballistic_conductance_1e15_S_m2": {"(0001)": 0.809, "(10-10)": 0.823, "(11-20)": 0.87, "(10-11)": 0.825, "mean over all planes": 0.834}, "area_of_both_spins_per_A2": 34.0, "mean_speed_1e5_m_s": 13.9, "states_per_eV_and_atom": 0.291}, "r²SCAN with spin–orbit coupling": {"rho_lambda_1e-16_ohm_m2": {"along a": 8.5, "along c": 8.85, "mean": 8.62}, "ballistic_conductance_1e15_S_m2": {"(0001)": 0.848, "(10-10)": 0.854, "(11-20)": 0.91, "(10-11)": 0.858, "mean over all planes": 0.87}, "area_of_both_spins_per_A2": 35.5, "mean_speed_1e5_m_s": 14.7, "states_per_eV_and_atom": 0.266}, "LAK": {"rho_lambda_1e-16_ohm_m2": {"along a": 8.48, "along c": 8.79, "mean": 8.58}, "ballistic_conductance_1e15_S_m2": {"(0001)": 0.856, "(10-10)": 0.861, "(11-20)": 0.912, "(10-11)": 0.863, "mean over all planes": 0.874}, "area_of_both_spins_per_A2": 35.6, "mean_speed_1e5_m_s": 15.0, "states_per_eV_and_atom": 0.264}, "TASK": {"rho_lambda_1e-16_ohm_m2": {"along a": 8.44, "along c": 8.77, "mean": 8.54}, "ballistic_conductance_1e15_S_m2": {"(0001)": 0.856, "(10-10)": 0.865, "(11-20)": 0.916, "(10-11)": 0.867, "mean over all planes": 0.878}, "area_of_both_spins_per_A2": 35.8, "mean_speed_1e5_m_s": 15.9, "states_per_eV_and_atom": 0.249}, "HSE06": {"rho_lambda_1e-16_ohm_m2": {"along a": 8.52, "along c": 8.89, "mean": 8.64}, "ballistic_conductance_1e15_S_m2": {"(0001)": 0.849, "(10-10)": 0.853, "(11-20)": 0.909, "(10-11)": 0.856, "mean over all planes": 0.868}, "area_of_both_spins_per_A2": 35.4, "mean_speed_1e5_m_s": 16.3, "states_per_eV_and_atom": 0.24}}, "mean_rho_lambda": {"range_across_methods_as_percent_of_their_mean": 5.7, "over_copper's_in_the_same_functional": {"r²SCAN": 1.31, "PBEsol": 1.3, "RPBE": 1.3, "r²SCAN with spin–orbit coupling": 1.31, "LAK": 1.3, "TASK": 1.3, "HSE06": 1.31}}, "sheets_in_r²SCAN_at_0_K_with_at_least_1_percent_of_the_area": [{"copies": 1, "form": "open", "percent_of_the_area": 54.0, "mean_speed_1e5_m_s": 14.3}, {"copies": 1, "form": "open", "percent_of_the_area": 46.0, "mean_speed_1e5_m_s": 15.3}], "percent_of_the_projected_states_within_0.1_eV_of_the_Fermi_level_in_r²SCAN": {"Ag s": 53, "Ag p": 30, "Ag d": 17}, "run_times": ["r²SCAN relaxation of the crystal, with a search for lower electronic states, in the DFT code (4 atoms): 40 s on 32 vCPUs (AMD EPYC 9755).", "PBEsol relaxation of the crystal, with a search for lower electronic states, in the DFT code (4 atoms): 35 s on 32 vCPUs (Intel Xeon).", "RPBE relaxation of the crystal, with a search for lower electronic states, in the DFT code (4 atoms): 33 s on 32 vCPUs (Intel Xeon).", "r²SCAN Fermi surface, in the DFT code (4 atoms): 16 s on 16 vCPUs (AMD EPYC).", "PBEsol Fermi surface, in the DFT code (4 atoms): 18 s on 16 vCPUs (Intel Xeon).", "RPBE Fermi surface, in the DFT code (4 atoms): 7 s on 16 vCPUs (AMD EPYC).", "r²SCAN with spin–orbit coupling Fermi surface, in the DFT code (4 atoms): 18 s on 16 vCPUs (AMD EPYC).", "LAK Fermi surface, in the DFT code (4 atoms): 11 s on 16 vCPUs (AMD EPYC).", "TASK Fermi surface, in the DFT code (4 atoms): 11 s on 16 vCPUs (AMD EPYC).", "HSE06 Fermi surface, in the DFT code (4 atoms): 18 s on 16 vCPUs (Intel Xeon 6975P-C)."]}